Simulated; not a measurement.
{"reaction": "Co(tmeda)Cl2 + SiH2 → Co(SiH2Cl)(tmeda)Cl", "what": "Insertion in the gas: SiH2 inserts into the Co–Cl bond.", "abbreviations": {"tmeda": "tetramethylethylenediamine, C6H16N2"}, "about": "One reaction of two uncharged molecules in the gas. The first is a precursor for atomic layer or chemical vapour deposition, a fragment of one or the product of its earlier exchanges, and the other a co-reactant, etchant, by-product or radical that it may meet. Such reactions run where doses overlap, and are only analogues of those on a surface. The reaction was listed by rule, so the same pair may react faster in another way, and its molecules may never have been made. Each is taken as a monomer, though some, such as BH3 and many of Al's, dimerise. Formulas show which atoms are joined, and no multiple bonds.", "method": {"program": "PySCF 2.15.1, in Gaussian basis sets with density fitting. Elements beyond Kr have scalar-relativistic core potentials, and lighter ones no relativity.", "search": "The learned potential OrbMol-v2 searched each molecule's shapes, conformers and spins. It sought the path from random guesses with the bonds half made, and by drawing the free molecules together, and followed each saddle down on both sides. Isomers of one complex are taken to interconvert freely.", "structures": "The lowest few forms of each molecule and the lowest path's saddles were relaxed in ωB97X-D3(BJ), in def2-TZVP with def2-SVP on C and H. So were that path's intermediates, and the reactants' complex and the deepest one where the potential binds them by over 34 kJ/mol, in one whole spin. That functional also gave the harmonic vibrations (by finite differences), the dipoles, the Mayer bond orders and the Hirshfeld charges, whose free atoms are spherical, spin-restricted Hartree–Fock ones.", "energies": "Single points on those structures in def2-TZVPD, with no counterpoise correction. ωB97M-V is the main method, and each molecule has the spin that is lowest in it. Open shells are unrestricted, and so is a singlet saddle, pair's complex or molecule with a partly filled d shell, where ωB97X-D3(BJ) finds that lower. Those states were tested for stability only in that functional, from which the others start. The d⁰ molecules of Cr, Ru and Os were tested too, unless a doubt says otherwise, but are taken as open shells only where all four functionals prefer that by 8 kJ/mol or more, since exact exchange favours it. Other singlet molecules are restricted and untested. r²SCAN has no exact exchange, and usually puts barriers too low. Spin–orbit coupling is left out, but for the levels of free O, OH and halogen atoms, which are from separate first-order PBE0 runs in our DFT code.", "thermal_terms": "Ideal gases at 1 bar, of rigid rotors with unscaled harmonic vibrations, each in one conformer. The entropy of modes under about 100 cm⁻¹ is damped by Grimme's formula. All the methods share these terms.", "rates": "Transition-state theory from the free reactants over each saddle, with Eckart's tunnelling. That is in series with their meeting, as hard spheres 5 Å across, and with the products' parting, by detailed balance with such a meeting (or for a single product, with its falling apart at kT/h). They're forward rates, in the limit of high pressure, with any complex in a steady state. An error of 10 kJ/mol changes one eightfold at 300 °C. The shared entropies' error can be tenfold too, and isn't in the spread."}, "known_errors": ["Against measurements on small molecules, ωB97M-V missed three of our five marks. Its reaction enthalpies are off by 7 kJ/mol on average (8%) in 27 cases with no transition metal, which passed, and by 20 (24%) in 14 with one, which missed. Its 16 rates of abstraction are off threefold on average, which passed. Its 12 other rates are off twentyfold, and their changes between like cases by 106%, which missed. The worst are its only two of transition metals: Ti(NMe2)4 with NH3 is ten million times too slow, for no known reason, and Fe(CO)4 with H2, which changes spin, 20,000 times too fast. Its 20 activation energies are off by 7 kJ/mol (42%), which missed. In that order CCSD(T), which lacks that Ti case, is off by 6%, 16%, elevenfold, eightfold and 21%. Four more cases have no calculated rate. Nearly all the rates are of silanes and germanes, and none is of Mo, W, Ru, Rh or Ir, nor of an exchange between centres, a silylation, an addition to an oxo or a transfer of O.", "In 47 random cases with a rate, most of them small, a separate search from other random starts gave one over ten times higher in 1 (2%), by 300,000 times, and over ten times lower in 2.", "DFT refines only the potential's lowest saddle for a stage, unless that fails. "], "molecules": {"Co(tmeda)Cl2": {"spin": "quartet", "reacting_bonds": ["Co–Cl 2.21 Å, order 0.85"], "charges_e": ["Co +0.26"], "dipole_D": 8.75, "symmetry_number": 2}, "SiH2": {"spin": "singlet", "dipole_D": 0.27, "symmetry_number": 2}, "Co(SiH2Cl)(tmeda)Cl": {"spin": "quartet", "other_spins_over_it_kJ_mol": {"doublet": {"ωB97M-V": 39.5, "PW6B95-D3(BJ)": 35.7, "PBE0-D3(BJ)": 46.0, "r²SCAN-D4": 18.8}}, "reacting_bonds": ["Co–Si 2.40 Å, order 0.89", "Si–Cl 2.14 Å, order 0.91"], "charges_e": ["Co +0.18", "Si +0.10"], "dipole_D": 7.77, "symmetry_number": 1}}, "the_parted_bond_in_the_product": "Co–Cl 3.67 Å, order 0.03", "reaction_enthalpy_at_298_K_kJ_mol": {"ωB97M-V": -184.0, "PW6B95-D3(BJ)": -194.3, "PBE0-D3(BJ)": -207.5, "r²SCAN-D4": -218.7, "range": "34.7 kJ/mol, 17% of their mean size", "signs": "agree"}, "of_which_zero_point_kJ_mol": 15.5, "reaction_entropy_at_298_K_J_mol_K": -157.3, "ωB97M-V_reaction_free_energy_at_1_bar_kJ_mol": {"100 °C": -124.7, "200 °C": -108.3, "300 °C": -91.8, "400 °C": -75.4}, "paths": [{"whole_spin": "quartet", "tries": 88, "path": "The lowest found. A lower one may exist.", "stages": [{"no_barrier": "On the potential the free reactants can fall together into the product with no barrier. ωB97X-D3(BJ) single points at 25 places on that approach, from +6 to -224 kJ/mol over those molecules in their lowest spins, show none over 4 kJ/mol, though one between two of them wouldn't show, and that functional and basis tend to bind more than ωB97M-V does."}], "lowest_complexes_found": [{"what": "an intermediate with both the old and the new bonds, off the path that was found", "enthalpy_over_the_free_reactants_at_298_K_kJ_mol": {"ωB97M-V": -100.2, "PW6B95-D3(BJ)": -113.6, "PBE0-D3(BJ)": -114.1, "r²SCAN-D4": -116.9, "range": "16.7 kJ/mol, 15% of their mean size", "signs": "agree"}, "entropy_at_298_K_J_mol_K": -160.6, "parting": ["Co–Cl 2.35 Å, order 0.54"], "forming": ["Co–Si 2.89 Å, order 0.23", "Si–Cl 2.32 Å, order 0.60"], "other_bonds_between_the_two": ["Co–H 1.87 Å, order 0.25"], "charge_on_the_first_reactants_atoms_e": 0.21, "spin_on_them": 2.92}]}], "rates": {"no_saddle": "The methods enter only by the reaction's free energy, so their agreement says nothing of the rate's error.", "°C": [100, 200, 300, 400], "log10_rate_constant_cm3_per_molecule_and_s": {"hard spheres": [-9.4, -9.3, -9.3, -9.2]}, "ωB97M-V_log10_chance_per_collision": [0.0, 0.0, 0.0, 0.0], "ωB97M-V_limited_at_300_°C_by": "the reactants' meeting, so this is only a ceiling, and the need to line up can make the real rate far lower"}, "doubts": ["A single product has to lose its energy in collisions, so at a reactor's low pressure the rate can be far lower, or the product may fall apart in another way."], "run_times": ["search over shapes, conformers and spins, with the learned potential OrbMol-v2, 2 runs (27 to 30 atoms): 89 to 232 s each on 16 vCPUs (AMD EPYC).", "ωB97X-D3(BJ) relaxations and vibrations, and single points in four functionals, in PySCF, 2 runs (27 to 30 atoms): 9,839 to 11,990 s each on 16 vCPUs (AMD EPYC).", "search over shapes, conformers and spins, with the learned potential OrbMol-v2 (3 atoms): 13 s on 4 vCPUs (Intel Xeon).", "ωB97X-D3(BJ) relaxations and vibrations, and single points in four functionals, in PySCF (3 atoms): 13 s on 4 vCPUs (AMD EPYC).", "search for a reaction's path, with the learned potential OrbMol-v2 (30 atoms): 1,392 s on 16 vCPUs (AMD EPYC).", "ωB97X-D3(BJ) single points along a path, in PySCF (30 atoms): 8,212 s on 16 vCPUs (AMD EPYC).", "ωB97X-D3(BJ) relaxation of a complex, its vibrations, and single points in four functionals, in PySCF (30 atoms): 9,220 s on 16 vCPUs (AMD EPYC)."]}